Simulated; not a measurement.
{"series": "N replaced by 3 F (1 for each (1×1) cell), on bare (100) faces of the class: metallic nitride", "what_changes": "the material, and with it the slab's cell and thickness", "about": "These values are gathered from the members' own records, and the series may have further members that aren't given here. A pair of members is compared in the methods that have both. The methods disagree on it if two put it in opposite orders, each by more than any stated margin, and it's otherwise too close to tell if one is within that margin. Signs are counted likewise. A percentage is null where the mean size is within the margin. Agreement between methods doesn't show that they're right.", "quantities": [{"quantity": "the mean energy of N(surface) + 3 HF(g) → 3 F(surface) + NH₃(g), in eV", "methods_and_checks": ["r²SCAN+rVV10, on the lowest structures that a search on learned potentials and DFT's relaxations found. A mean or a change counts from the starting surface. RPBE and rev-vdW-DF2 are single points on the r²SCAN+rVV10 structures and lattice, and of those only rev-vdW-DF2 has dispersion. The cell keeps the untreated lattice, so a modified layer can be strained. Energies have no zero-point, thermal or spin–orbit terms, and none is a barrier. These values haven't been checked against measurements."], "members": [{"member": "bare HfN(100), at 9.8 per nm²", "note": "Back bonds broken in the cell, besides those of the atoms that were exchanged: 4. Added atoms that lie beneath a neighbour: 8. Atoms other than H, N, O, S and halogens that lie over 1.2 Å from the starting places that they best match: 4 Hf (up to 3.8 Å; 4 lifted by over 1.5 Å, and at most 3.4). Its own record lists a doubt.", "r²SCAN+rVV10": -4.16, "RPBE": -3.41, "rev-vdW-DF2": -3.58}, {"member": "bare NbN(100), at 10.3 per nm²", "note": "Back bonds broken in the cell, besides those of the atoms that were exchanged: 16. Added atoms that lie beneath a neighbour: 12. Atoms other than H, N, O, S and halogens that lie over 1.2 Å from the starting places that they best match: 8 Nb (up to 4.3 Å; 8 lifted by over 1.5 Å, and at most 4.3). With so many moved, another matching of the atoms could give far fewer broken and new bonds. New bonds among the surface's own atoms: 4 Nb–N. The added atoms have parted a group of 24 of its own atoms from the rest, so which atom came from where is unsure. Its own record lists a doubt.", "r²SCAN+rVV10": -2.84, "RPBE": -1.82, "rev-vdW-DF2": -2.12}, {"member": "bare ZrN(100), at 9.5 per nm²", "note": "Back bonds broken in the cell, besides those of the atoms that were exchanged: 3. Added atoms that lie beneath a neighbour: 10. Atoms other than H, N, O, S and halogens that lie over 1.2 Å from the starting places that they best match: 3 Zr (up to 3.5 Å; 3 lifted by over 1.5 Å, and at most 3.4). Its own record lists a doubt.", "r²SCAN+rVV10": -4.05, "RPBE": -3.13, "rev-vdW-DF2": -3.48}], "agreement": {"margin": 0.03, "all methods": {"on_each_member's_sign": {"agree": 3, "disagree": 0}, "on_each_pair's_order": {"agree": 3, "disagree": 0}}, "RPBE against r²SCAN+rVV10": {"on_each_member's_sign": {"agree": 3, "disagree": 0}, "on_each_pair's_order": {"agree": 3, "disagree": 0}, "mean_difference": 0.897, "mean_absolute_difference_as_percent_of_the_mean_size": 24.3, "mean_absolute_difference_in_changes_between_members_as_percent_of_their_mean_size": 20.5}, "rev-vdW-DF2 against r²SCAN+rVV10": {"on_each_member's_sign": {"agree": 3, "disagree": 0}, "on_each_pair's_order": {"agree": 3, "disagree": 0}, "mean_difference": 0.623, "mean_absolute_difference_as_percent_of_the_mean_size": 16.9, "mean_absolute_difference_in_changes_between_members_as_percent_of_their_mean_size": 11.4}}}, {"quantity": "the change of the work function, in eV", "methods_and_checks": ["r²SCAN+rVV10, on the lowest structures that a search on learned potentials and DFT's relaxations found. A mean or a change counts from the starting surface. RPBE and rev-vdW-DF2 are single points on the r²SCAN+rVV10 structures and lattice, and of those only rev-vdW-DF2 has dispersion. The cell keeps the untreated lattice, so a modified layer can be strained. Energies have no zero-point, thermal or spin–orbit terms, and none is a barrier. These values haven't been checked against measurements. A rebuilt layer's shift of levels depends on the structure that its search ended in, which all the methods share. In 76 such layers a second search moved it by a mean 22% (0.24 eV) in r²SCAN+rVV10, and by up to 2 eV, with a change of sign. It moved 78 plain overlayers' shifts by a mean 4%, and seven of those by 0.05 to 0.5 eV."], "members": [{"member": "bare HfN(100), at 9.8 per nm²", "note": "Its own record lists a doubt.", "r²SCAN+rVV10": 3.17, "RPBE": 3.16, "rev-vdW-DF2": 2.91}, {"member": "bare NbN(100), at 10.3 per nm²", "note": "Its own record lists a doubt.", "r²SCAN+rVV10": 3.05, "RPBE": 2.91, "rev-vdW-DF2": 2.74}, {"member": "bare ZrN(100), at 9.5 per nm²", "note": "Its own record lists a doubt.", "r²SCAN+rVV10": 2.92, "RPBE": 2.91, "rev-vdW-DF2": 2.67}], "agreement": {"margin": 0.03, "all methods": {"on_each_member's_sign": {"agree": 3, "disagree": 0}, "on_each_pair's_order": {"agree": 2, "disagree": 0, "too_close_to_tell": 1}}, "RPBE against r²SCAN+rVV10": {"on_each_member's_sign": {"agree": 3, "disagree": 0}, "on_each_pair's_order": {"agree": 2, "disagree": 0, "too_close_to_tell": 1}, "mean_difference": -0.0533, "mean_absolute_difference_as_percent_of_the_mean_size": 1.8, "mean_absolute_difference_in_changes_between_members_as_percent_of_their_mean_size": 52.0}, "rev-vdW-DF2 against r²SCAN+rVV10": {"on_each_member's_sign": {"agree": 3, "disagree": 0}, "on_each_pair's_order": {"agree": 3, "disagree": 0}, "mean_difference": -0.273, "mean_absolute_difference_as_percent_of_the_mean_size": 9.0, "mean_absolute_difference_in_changes_between_members_as_percent_of_their_mean_size": 24.0}}}]}